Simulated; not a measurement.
{"formula": "LiRaB3S6", "space_group": "Cc", "property": "orbital make-up of the electronic states", "method": {"name": "r²SCAN, with Löwdin's projections of the states", "program": "our DFT code", "known_error": "In our tests on 61 crystals, our DFT code and VASP agreed within 0.05 eV on a centre and 1 point on a share nine times in ten, but another choice of orbitals often changes a share by 10 to 60% of itself, and typically moves a centre by 0.1 eV, or by 0.3 for an early metal's d and 0.7 for a metal's p."}, "notes": ["Our DFT code projects the states on free atoms' orbitals, made orthogonal by Löwdin's method, and our own script averages over energy, so counts and shares are approximate.", "A shell's centre is the mean energy of the middle 80% of its filled states, over all its element's atoms, and its marks are the means around their 10% and 90% points. Its count includes its share of the bonds, so a formally empty shell has one too.", "Energies are from the valence-band top, and states are counted down to −17 eV. A shell may have gaps between its marks, so its centre is a mean and needn't be a level. Weight in a distant band can pull a mark far out, and the centre too.", "The shares of the highest filled and the lowest empty state are means over any states that are degenerate with them. Those within 0.3 eV can differ, since a flatter band nearby can outweigh that state.", "The rest of the states lies in shells that aren't named, such as most elements' outer s, or in no orbital, as between the atoms. Most metals' empty p shells aren't projected on, so their neighbours' counts and shares take in part of that weight.", "The empty d shell of Ra is projected on for the shares, and not for the counts.", "The d shell of Ra is wide enough to take in part of the neighbours' states, so its weight in the filled states can be too high.", "The values leave out spin–orbit coupling.", "The remaining notes are on the crystal's structure and ground state.", "Nearly all the compounds of Ra from which the hull is built are copies of like elements' compounds, so a missing competing phase is likelier than usual.", "The gap in r²SCAN is typically 20 to 30% too narrow, by our tests."], "values": {"filled_shells": {"B 2p": {"electrons_per_atom": 2.3, "centre_eV": null, "lower_mark_eV": null, "upper_mark_eV": -2.0}, "S 3p": {"electrons_per_atom": 4.6, "centre_eV": -2.21, "lower_mark_eV": -5.9, "upper_mark_eV": -0.4}}, "shares_within_0.3_eV_of_the_valence_band_top_percent": {"S 3p": 92, "Ra 6d": 3, "B 2p": 1, "the rest": 4}, "shares_within_0.3_eV_of_the_conduction_band_bottom_percent": {"B 2p": 58, "S 3p": 23, "Ra 6d": 9, "the rest": 11}, "shares_of_the_highest_filled_state_percent": {"S 3p": 93, "Ra 6d": 3, "B 2p": 1, "the rest": 3}, "shares_of_the_lowest_empty_state_percent": {"B 2p": 56, "S 3p": 20, "Ra 6d": 13, "the rest": 10}}, "structure": {"cell": {"a": 15.333, "b": 8.961, "c": 8.469, "beta": 117.97}, "sites": [["Li", "4a", 0, 0.0974, 0], ["Ra", "4a", 0.1557, 0.3789, 0.4539], ["B", "4a", 0.1956, 0.043, 0.8788], ["B", "4a", 0.3285, 0.3116, 0.9084], ["B", "4a", 0.4136, 0.0032, 0.4752], ["S", "4a", 0.0157, 0.3772, 0.0198], ["S", "4a", 0.08, 0.0324, 0.3394], ["S", "4a", 0.2071, 0.2459, 0.8705], ["S", "4a", 0.294, 0.0885, 0.4152], ["S", "4a", 0.3303, 0.5028, 0.8549], ["S", "4a", 0.4389, 0.1965, 0.9873]], "relaxed_in": "r²SCAN", "starting_structure": "a guess, made by putting other elements into another crystal's structure, with its cell estimated from like compounds, by learned potentials and a fit to DFT's volumes"}, "ground_state": {"method": "r²SCAN", "program": "our DFT code", "energy_above_hull_meV_per_atom": 5, "magnetic_order": "none"}, "notes_on_the_results": {"notes": ["Part of B 2p lies far down, among the s bands, which pull its lower mark down to −13.0 eV, and can pull its centre too, which comes out at −5.93 eV, so neither is given as a value."]}, "run_times": {"this_property": ["Our DFT code, r²SCAN single point with density of states, 2 runs (22 atoms, 4×4×4 k-mesh, 8×8×8 k-mesh for the density of states): 3.7 to 4.1 min each on 16 vCPUs (Intel Xeon).", "Of these, the runs added for the analysis of the shells (methods run: r²SCAN) used 66 vCPU-minutes.", "Of these, the runs added for the analysis of the band edges (methods run: r²SCAN) used 59 vCPU-minutes.", "A calculation may also rest on runs that weren't added for it."]}}